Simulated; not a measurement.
{"property": "how strain changes a point defect's energies", "host": "monoclinic HfO2", "formula": "HfO2", "defect": "In on a site of Hf paired with Mg on a site of Hf", "symbol": "In_Hf–Mg_Hf", "method": "Plane-wave PAW DFT, in a supercell of 144 sites with one k-point away from Γ, Gaussian smearing of 0.01 eV and no symmetry, at 0 K and without vibrations, dispersion or spin–orbit coupling. Each charge starts from its own lowest site, structure and spin, which a search of many sites, rebonded shapes and random moves had found in r²SCAN and HSE06, without strain and with an older build. HSE06 relaxed the atoms to 0.005 eV/Å without strain, and to 0.01 at each strain of the series. DD-r²SCAN and r²SCAN each moved the atoms again, without strain. Each method has its own lattice and elastic constants, and its cutoff's middle is 510 eV in HSE06, 570 eV in DD-r²SCAN and 570 eV in r²SCAN. DD-r²SCAN is a dielectric-dependent global hybrid on r²SCAN, whose 22.0% of exact exchange is the inverse of r²SCAN's optical permittivity. Each relaxed cell was searched for lower electronic states. A strained one starts from the unstrained structure and magnetic order, so another form may come lower under strain. Dipoles come from the stress less the perfect supercell's, averaged over the defect's own symmetry. Charged formation energies have Kumagai and Oba's correction, with r²SCAN's static permittivity and its slope in the strain. Their dipoles take the band edge's own slope, in place of the program's estimated offset.", "known_error": "Against measurements, and as a share of their mean size, HSE06 missed the volumes of 12 dopants in Si, Ge, GaAs and diamond by 20% on average, the pressure shifts of 16 levels in Si, Ge, GaAs and InP by 19%, and the traceless dipoles of 6 defects in Si and diamond by 26%, with every clear sign right. Most of those levels' shifts are largely the band's own. No other host was checked, and so no oxide or nitride.", "definitions": "Strain and stress are positive in tension. The conventional cell's a lies along x and its b in the plane of x and y, and tensors are listed as xx, yy, zz, yz, xz and xy. The elastic dipole is minus the formation energy's slope in the strain, with the atoms' chemical potentials fixed. The relaxation volume is that energy's slope in the pressure, where 1 Å³ is 6.24 meV/GPa. It's the crystal's change of volume at a fixed number of sites. An atom's listed neighbours are only its nearest, and may leave out bonds that are over about a tenth longer. A charged defect's values depend on where its electrons go, and have the Fermi level tied to the valence band's top unless they name the conduction band. Where a strain splits either edge, dipoles and slopes take its mean, while the series takes the highest valence state and the lowest conduction one. Under biaxial strain the crystal is a film on the named plane with a free face, and under uniaxial stress a bar along the named direction with free sides, both by linear elasticity. The values hold only for the printed form and its copies under the host's symmetry. Any form on an unlike site or along an unlike bond wasn't strained, though it can lie close in energy and have slopes of the other sign.", "notes": ["At the charge -3: In the search this pair lay above its separated parts at every Fermi level, so it isn't bound, and would last only while they can't move.", "By the search it can also take the charge 0, +1 and +2, at which it wasn't strained."], "host_crystal": {"space_group": "P2_1/c", "a_b_c_Å": {"HSE06": [5.127, 5.174, 5.302], "DD-r²SCAN": [5.102, 5.164, 5.274], "r²SCAN": [5.113, 5.182, 5.295]}, "β_in_HSE06_degrees": 99.6, "volume_per_atom_Å3": {"HSE06": 11.56, "DD-r²SCAN": 11.42, "r²SCAN": 11.53}, "bulk_modulus_GPa": {"HSE06": 209, "DD-r²SCAN": 202, "r²SCAN": 195}, "elastic_constants_in_HSE06_GPa": {"C11": 358, "C12": 180, "C13": 107, "C15": 45, "C22": 421, "C23": 174, "C25": -9, "C33": 305, "C35": 2, "C44": 97, "C46": -11, "C55": 101, "C66": 141}, "band_gap_eV": {"HSE06": 5.72, "DD-r²SCAN": 6.59, "r²SCAN": 4.59}, "gap_under_pressure_meV_per_GPa": {"HSE06": 0.4, "DD-r²SCAN": 7.8, "r²SCAN": 5.4}, "dipole_to_add_per_unit_charge_for_the_conduction_band_in_HSE06_eV": [0.9, 1.7, -2.1, 0.0, -2.7, 0.0]}, "states": [{"charge": -1, "net_spin_μB": 0, "structure_in_HSE06": {"point_group_within_0.1_Å": "1", "in_words": "One In has 6 O at 2.08 to 2.31 Å, and lies on a site of Hf, which in the perfect crystal has 7 neighbours at a mean 2.15 Å. One Mg has 7 O at 2.03 to 2.31 Å, and lies 0.22 Å from a site of Hf, which in the perfect crystal has 7 neighbours at a mean 2.15 Å. The host's other largest moves are O by 0.87 Å and O by 0.59 Å.", "nearest_atoms_Å": ["In 0.23 -1.21 -1.31", "Mg -0.23 1.21 1.31", "O -0.85 2.54 -0.10", "O 0.96 -0.46 1.51", "O 1.57 2.15 1.70", "O 2.00 -2.17 -0.80", "O 1.45 0.39 -1.94", "O -0.42 -2.66 -2.71", "O -1.29 2.58 2.57", "O -1.25 -0.06 -0.27", "O -0.83 -2.75 -0.03", "O -1.73 -0.12 2.43", "O 0.88 -0.04 2.90", "O -0.90 -0.07 -2.98"]}, "Bader_charges_and_volumes_in_HSE06": "In +2.01 e and 11.7 Å³; Mg +1.77 e and 4.9 Å³; the perfect host's Hf +2.77 e and 9.8 Å³; the perfect host's O -1.39 e and 12.5 Å³", "elastic_dipole_eV": {"HSE06": [9.0, -1.6, 0.2, -2.2, 3.2, 2.0], "DD-r²SCAN": [10.1, -2.4, 2.5, -2.2, 2.6, 2.0], "r²SCAN": [10.4, -1.3, 2.3, -2.1, 2.8, 2.0]}, "relaxation_volume_Å3": {"HSE06": 2.3, "DD-r²SCAN": 3.8, "r²SCAN": 3.9}, "relaxation_volume_with_the_Fermi_level_at_the_conduction_band_Å3": {"HSE06": 2.2, "DD-r²SCAN": 2.6, "r²SCAN": 3.0}, "slopes_of_the_formation_energy": {"meV_per_%_of_biaxial_strain": {"(0 0 1)": {"HSE06": -61, "DD-r²SCAN": -46, "r²SCAN": -61}}, "meV_per_%_of_strain_under_uniaxial_stress": {"[1 0 0]": {"HSE06": -80, "DD-r²SCAN": -96, "r²SCAN": -92}}}}, {"charge": -3, "net_spin_μB": 0, "structure_in_HSE06": {"point_group_within_0.1_Å": "1", "in_words": "One Mg has 6 O at 2.02 to 2.28 Å, and lies on a site of Hf, which in the perfect crystal has 7 neighbours at a mean 2.15 Å. One In has 6 O at 2.10 to 2.25 Å and 1 O at 2.42 Å, and lies on a site of Hf, which in the perfect crystal has 7 neighbours at a mean 2.15 Å.", "nearest_atoms_Å": ["Mg -0.19 1.44 1.32", "In 0.19 -1.43 -1.32", "O 1.51 0.39 1.58", "O 0.90 3.01 0.51", "O 2.00 -0.42 -1.05", "O -0.98 0.10 -0.16", "O 1.35 -3.05 -2.11", "O 0.50 2.17 3.21", "O -0.50 -0.02 -2.82", "O 0.96 -2.21 0.60", "O -1.44 -2.65 -0.35", "O -1.40 -0.10 2.49", "O -1.88 2.63 2.26", "O -1.02 -2.60 -3.07"]}, "Bader_charges_and_volumes_in_HSE06": "Mg +1.77 e and 4.9 Å³; In +2.04 e and 11.0 Å³", "elastic_dipole_eV": {"HSE06": [16.3, 2.1, 2.9, -0.1, 1.1, -0.7], "DD-r²SCAN": [17.5, 1.1, 5.8, -0.1, 0.5, -0.7], "r²SCAN": [17.0, 1.7, 5.2, -0.1, 0.9, -0.8]}, "relaxation_volume_Å3": {"HSE06": 6.1, "DD-r²SCAN": 8.2, "r²SCAN": 8.0}, "relaxation_volume_with_the_Fermi_level_at_the_conduction_band_Å3": {"HSE06": 6.0, "DD-r²SCAN": 4.5, "r²SCAN": 5.4}, "slopes_of_the_formation_energy": {"meV_per_%_of_biaxial_strain": {"(0 0 1)": {"HSE06": -154, "DD-r²SCAN": -130, "r²SCAN": -135}}, "meV_per_%_of_strain_under_uniaxial_stress": {"[1 0 0]": {"HSE06": -146, "DD-r²SCAN": -164, "r²SCAN": -154}}}}], "levels": [{"transition": "(-1/-3)", "notes": ["These charges' lowest forms are different centres, on unlike sites, along unlike axes or with their parts exchanged. So this level and its shifts hold only if the defect can move from one to the other."], "above_the_valence_band_eV": {"HSE06": 1.76, "DD-r²SCAN": 2.12, "r²SCAN": 0.88}, "growth_of_its_distance_from_the_valence_band_meV_per_GPa": {"HSE06": 12, "DD-r²SCAN": 14, "r²SCAN": 13}, "growth_of_its_distance_from_the_conduction_band_meV_per_GPa": {"HSE06": -12, "DD-r²SCAN": -6, "r²SCAN": -7}}], "agreement_of_the_methods": "Each of the defect's volumes and slopes has 3 methods. Of the 10 that aren't close to zero, they agree on every sign, and their range is a median 25% of the largest size. They agree on the order of the charges' volumes.", "series_in_HSE06": {"hydrostatic_pressure": {"volume_change_%": [-1.5, 0.0, 1.5], "pressure_GPa": [3.05, 0.0, -3.16], "band_gap_eV": [5.732, 5.718, 5.723], "charge_-1": {"change_in_formation_energy_meV": [64, 0, -30], "mean_distance_from_In_to_its_6_nearest_O_Å": [2.161, 2.174, 2.187], "mean_distance_from_Mg_to_its_5_nearest_O_Å": [2.099, 2.114, 2.131]}, "charge_-3": {"change_in_formation_energy_meV": [144, 0, -105], "mean_distance_from_Mg_to_its_4_nearest_O_Å": [2.088, 2.093, 2.101], "mean_distance_from_In_to_its_6_nearest_O_Å": [2.178, 2.187, 2.196]}, "(-1/-3)_between_different_centres_above_the_valence_band_eV": [1.797, 1.757, 1.719]}, "biaxial_strain_on_(0 0 1)": {"strain_%": [-2.0, -1.0, 0.0, 1.0, 2.0], "stress_GPa": [-8.91, -4.41, 0.0, 4.24, 8.28], "volume_change_per_unit_strain": 1.08, "band_gap_eV": [5.882, 5.782, 5.718, 5.67, 5.63], "rise_of_the_valence_top_beyond_its_mean_slope_meV": [-37, -8, 0, -7, -28], "charge_-1": {"change_in_formation_energy_meV": [102, 55, 0, -66, -144], "mean_distance_from_In_to_its_6_nearest_O_Å": [2.157, 2.164, 2.174, 2.184, 2.195], "mean_distance_from_Mg_to_its_5_nearest_O_Å": [2.086, 2.099, 2.114, 2.13, 2.147]}, "charge_-3": {"change_in_formation_energy_meV": [349, 161, 0, -148, -288], "mean_distance_from_Mg_to_its_4_nearest_O_Å": [2.066, 2.08, 2.093, 2.106, 2.118], "mean_distance_from_In_to_its_6_nearest_O_Å": [2.16, 2.173, 2.187, 2.2, 2.215]}, "(-1/-3)_between_different_centres_above_the_valence_band_eV": [1.88, 1.81, 1.757, 1.716, 1.685]}, "uniaxial_stress_along_[1 0 0]": {"strain_%": [-1.0, 0.0, 1.0], "stress_GPa": [-2.48, 0.0, 2.59], "volume_change_per_unit_strain": 0.49, "band_gap_eV": [5.737, 5.718, 5.7], "charge_-1": {"change_in_formation_energy_meV": [81, 0, -77], "mean_distance_from_In_to_its_6_nearest_O_Å": [2.169, 2.174, 2.179], "mean_distance_from_Mg_to_its_5_nearest_O_Å": [2.109, 2.114, 2.121]}, "charge_-3": {"change_in_formation_energy_meV": [149, 0, -148], "mean_distance_from_Mg_to_its_4_nearest_O_Å": [2.093, 2.093, 2.094], "mean_distance_from_In_to_its_6_nearest_O_Å": [2.185, 2.187, 2.189]}, "(-1/-3)_between_different_centres_above_the_valence_band_eV": [1.791, 1.757, 1.722]}}, "run_times": ["HSE06 relaxation and search for lower states of the perfect supercell, in the DFT code (144 atoms): 42 s on one H200.", "HSE06 relaxation and search for lower states, in the DFT code, 2 runs (144 atoms): 43 to 51 s each on one H100.", "HSE06 relaxations and searches for lower states under strain of the perfect supercell, in the DFT code, 2 runs (144 atoms): 76 to 92 s each on one H200.", "HSE06 relaxations and searches for lower states under strain of the perfect supercell, in the DFT code (144 atoms): 138 s on one H100.", "HSE06 relaxations and searches for lower states under strain, in the DFT code, 2 runs (144 atoms): 280 to 335 s each on one H100.", "DD-r²SCAN relaxation and search for lower states of the perfect supercell, in the DFT code (144 atoms): 56 s on one H200.", "DD-r²SCAN relaxation and search for lower states, in the DFT code, 2 runs (144 atoms): 61 to 63 s each on one H100.", "r²SCAN relaxation and search for lower states of the perfect supercell, in the DFT code (144 atoms): 178 s on 16 vCPUs (AMD EPYC).", "r²SCAN relaxation and search for lower states, in the DFT code, 2 runs (144 atoms): 249 to 285 s each on 16 vCPUs (AMD EPYC 9755, Intel Xeon 6975P-C)."]}